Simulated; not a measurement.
{"material": "amorphous Y₃₉Si₃₇Sr₂₄ oxide", "family": "silicate, aluminate and oxynitride glasses", "design": {"Al": 0, "Mg": 0, "Sr": 24, "La": 0, "Y": 39, "Sc": 0, "Ta": 0, "Ti": 0, "nitrogen": 0}, "nominal_atomic_percent": {"Y": 15.21, "Si": 14.43, "Sr": 9.36, "O": 61.01}, "method": "One small cell of this glass, which a learned potential quenched from the melt. r²SCAN in the DFT code relaxed the atoms without spin, in a cell whose volume the potential had set, and HSE06 was run on the result. A gap lies between a cell's highest filled and lowest empty levels at Γ, so tail and defect states count. The formation energy is from the elements' crystals and O₂ and N₂ molecules, with no correction. The quench is many orders of magnitude faster than any real melt's, and the glass has no hydrogen or pores, so a deposited film may be denser or lighter. This composition may crystallise or unmix when it is really melted.", "check_against_measurements": "None of these values has been checked against measurements.", "atoms_in_the_cell": {"O": 49, "Si": 12, "Sr": 7, "Y": 12}, "shows_crystalline_order": false, "formation_energy_ev_per_atom": -3.374, "r2scan_gap_ev": 4.189, "hse06_gap_ev": 5.189, "relaxation": {"converged": true, "steps": 14, "energy_change_ev": -0.2, "largest_force_left_ev_per_angstrom": 0.057}, "structure_from_the_learned_potential": {"cubic_cell_side_angstrom": 10.469, "positions_angstrom": {"O": [[8.633, 6.679, 1.402], [7.066, 7.961, 10.227], [5.182, 1.489, 2.284], [5.795, 7.947, 5.136], [6.569, 3.347, 6.248], [0.089, 3.965, 6.84], [5.207, 8.159, 7.949], [7.019, 5.36, 9.996], [10.23, 4.209, 3.075], [0.768, 9.016, 8.189], [8.537, 10.322, 8.609], [8.296, 2.622, 3.939], [4.692, 1.582, 6.916], [6.076, 6.329, 1.771], [6.928, 1.807, 8.298], [7.186, 10.444, 3.076], [2.978, 9.468, 10.343], [2.867, 5.477, 8.25], [9.4, 3.012, 9.268], [9.848, 6.222, 9.105], [2.713, 7.4, 5.439], [2.346, 4.401, 4.651], [0.481, 0.606, 2.113], [8.099, 3.782, 1.603], [4.88, 9.389, 1.966], [3.665, 6.373, 2.659], [2.805, 10.253, 6.831], [0.05, 10.187, 4.687], [2.104, 9.418, 3.204], [4.276, 7.062, 0.021], [7.95, 5.221, 4.064], [2.503, 2.659, 2.796], [7.43, 0.366, 6.087], [1.27, 2.199, 8.366], [4.467, 0.083, 4.73], [10.451, 6.995, 6.216], [4.713, 3.198, 4.315], [7.728, 7.891, 6.906], [0.746, 6.733, 1.507], [2.618, 1.883, 5.314], [9.419, 1.713, 7.018], [6.56, 0.276, 0.449], [6.0, 5.991, 6.799], [9.931, 8.746, 0.241], [5.027, 3.577, 8.57], [9.922, 8.621, 2.816], [3.258, 1.62, 10.276], [1.246, 4.305, 0.384], [4.207, 4.606, 0.688]], "Si": [[10.284, 2.786, 7.938], [0.537, 9.85, 3.155], [5.796, 2.667, 7.464], [6.13, 7.638, 6.71], [6.012, 0.117, 1.986], [3.682, 0.775, 5.935], [3.139, 3.029, 4.236], [8.049, 0.875, 7.481], [9.944, 7.701, 1.45], [4.504, 6.082, 1.304], [7.199, 6.592, 0.575], [8.593, 4.036, 3.155]], "Sr": [[0.095, 2.23, 4.686], [6.106, 2.934, 0.36], [8.508, 5.351, 6.544], [9.026, 0.616, 0.435], [8.155, 8.912, 4.662], [1.759, 7.262, 9.783], [5.63, 5.373, 4.445]], "Y": [[9.591, 4.725, 0.132], [2.739, 3.557, 9.552], [9.166, 8.207, 8.601], [1.664, 5.616, 6.378], [3.014, 0.681, 1.721], [5.024, 5.804, 8.715], [1.192, 8.794, 6.069], [5.166, 9.111, 10.023], [2.073, 0.2, 8.858], [3.953, 8.415, 3.927], [1.711, 4.907, 2.409], [6.412, 1.686, 4.522]]}}, "structure_relaxed_by_dft": {"cubic_cell_side_angstrom": 10.469, "positions_angstrom": {"O": [[8.7, 6.617, 1.349], [7.063, 8.258, 0.193], [5.171, 1.555, 2.406], [5.776, 7.945, 5.142], [6.724, 3.283, 6.282], [0.13, 3.932, 6.605], [5.305, 8.101, 7.985], [7.039, 5.669, 9.915], [10.187, 4.222, 3.114], [0.91, 8.977, 8.133], [8.636, 10.175, 8.577], [8.242, 2.609, 3.863], [4.847, 1.565, 6.839], [6.092, 6.305, 1.821], [7.0, 1.671, 8.311], [7.14, 10.367, 2.999], [2.957, 9.524, 10.306], [2.85, 5.479, 8.276], [9.189, 3.434, 8.861], [10.152, 6.184, 9.057], [2.735, 7.421, 5.472], [2.422, 4.497, 4.692], [0.51, 0.536, 2.02], [8.045, 3.879, 1.574], [4.73, 9.493, 1.979], [3.669, 6.377, 2.648], [2.825, 10.347, 6.955], [10.425, 10.175, 4.611], [2.037, 9.355, 3.299], [4.345, 7.111, 0.033], [7.903, 5.218, 4.06], [2.468, 2.654, 2.931], [7.506, 0.282, 6.073], [1.153, 2.338, 8.479], [4.373, 0.063, 4.755], [10.442, 7.173, 6.263], [4.724, 3.182, 4.42], [7.748, 7.731, 6.853], [0.817, 6.693, 1.555], [2.613, 1.952, 5.449], [9.495, 1.628, 7.018], [6.339, 0.401, 0.446], [5.918, 5.935, 6.754], [10.079, 8.566, 0.106], [5.144, 3.536, 8.58], [9.863, 8.64, 2.686], [3.207, 1.671, 10.33], [1.191, 4.188, 0.474], [4.211, 4.665, 0.639]], "Si": [[10.248, 2.876, 7.801], [0.501, 9.828, 3.113], [5.926, 2.616, 7.495], [6.142, 7.566, 6.692], [5.902, 0.168, 2.008], [3.69, 0.816, 5.992], [3.144, 3.073, 4.351], [8.133, 0.767, 7.482], [10.008, 7.623, 1.395], [4.529, 6.116, 1.307], [7.199, 6.736, 0.652], [8.545, 4.05, 3.127]], "Sr": [[0.055, 2.211, 4.617], [6.075, 2.952, 0.423], [8.412, 5.184, 6.55], [8.728, 0.017, 0.593], [8.167, 8.823, 4.638], [1.854, 7.322, 9.832], [5.573, 5.375, 4.405]], "Y": [[9.588, 4.733, 0.048], [2.684, 3.596, 9.594], [9.415, 8.044, 8.337], [1.625, 5.69, 6.429], [2.961, 0.713, 1.75], [5.022, 5.783, 8.715], [1.282, 8.892, 5.988], [5.122, 9.164, 9.989], [1.928, 0.261, 8.912], [3.957, 8.419, 3.924], [1.678, 4.86, 2.464], [6.412, 1.647, 4.574]]}}, "run_times": ["a learned potential's quench at 7 K/ps in LAMMPS, 4 melts to a run, 4 runs (398 to 402 atoms): 2,899 to 3,041 s each on 4 vCPUs (AMD EPYC).", "a learned potential's quench of 6 small cells in LAMMPS (80 atoms): 173 s on 4 vCPUs (AMD EPYC).", "r²SCAN relaxation, 6 runs (77 to 82 atoms): 38 to 109 s each on 16 vCPUs (Intel Xeon).", "r²SCAN single point, 6 runs (77 to 82 atoms): 8 to 16 s each on 16 vCPUs (Intel Xeon).", "HSE06 single point, 6 runs (77 to 82 atoms): 21 to 38 s each on 16 vCPUs (Intel Xeon)."]}